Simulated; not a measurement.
{"material": "F-43m BeS(110) on I-42d SiO₂(110)", "family": "junctions of semiconductors and insulators", "design": {"substrate": "SiO2 I-42d", "film": "BeS", "fit": 1}, "method": "One abrupt interface between two stoichiometric slabs in vacuum, at 0 K, with the film strained to the substrate. Indices are on the axes of each space group's standard setting. Each crystal was relaxed beforehand in r²SCAN+rVV10 in VASP. The learned potential PET-MAD ranked its faces and endings, and with D3 chose the arrangement, and but for magnetic metals and some other magnets set the film's thinning and inner displacements and each slab's far face, which DFT holds as they are. r²SCAN+rVV10 in our DFT code (PAW, 480 eV, dipole correction) relaxed up to 6 Å on each side of the interface, and the same atoms of each slab alone, for up to three pairs of endings. The values are those of the pair with the highest work of separation less the cost of its two cuts, which is the potential's less what the bare slabs gain in DFT. That pair's bare substrate is then looked up in a table, made once beforehand, of the slabs that this library's calculations relaxed for the same cut of that face. The lowest in the same cell and on the same k-mesh is taken, unless one on another mesh, or in a smaller cell that tiles this one, is clearly lower. Any with more paired anions is passed over. The table's slab is run as it stands, in this cell and on this k-mesh, and here it's 0.98 J/m² lower than the search's own. So the work of separation, the substrate's bare levels and the dipole are that slab's. The bare film is the search's own, and may not be its lowest. The field that carries the joined cell's band edges to the interface is still fitted with the search's own slab. Band edges are those of the unstrained bulk crystals in HSE06, plus any spin–orbit shift, lined up by the atoms' potentials in each slab's middle, and followed to the interface along any field there.", "check_against_measurements": {"summary": "The valence offsets were compared with published measurements on 103 pairs, whatever face was measured, and the conduction offsets on 40, many of them derived from measured gaps. They were 0.91 and 0.93 eV off (root mean square). Half of the valence offsets were within 0.38 eV, but 19 missed by over 1 eV, and the worst by 3.9 eV. Sorted afterwards, those with a face that is said to be made neutral by a partly filled plane, or with a warning of a field, did no better than predicting no change, and those with a gap of over 6 eV were about 1.2 eV off. The work and the dipole are unchecked. About a fifth of the library was added after this comparison: most of its magnets, ordered alloys and semimetals, every crystal of over 24 atoms, and those with Pr, Nd or a noble gas.", "properties": {"valence offset": {"bar": "missed, with a mean error in a change of 0.92 eV, against a bar of 0.35 and 1.76 for predicting no change", "least_change_taken_as_resolved": "0.95 eV"}, "conduction offset": {"bar": "missed, with a mean error in a change of 0.70 eV, against a bar of 0.35 and 1.42 for predicting no change", "least_change_taken_as_resolved": "0.95 eV"}}}, "known_limit": "Our DFT code often warns that a k-mesh, which is shifted off Γ, lacks the crystal's symmetry. For 107 bulk crystals with that warning, the HSE06 gaps were within 0.1 eV of VASP's. Its effect on the slabs is untested.", "warnings": ["Nothing tests how far the two crystals would react in time, or whether this interface could be grown. Other faces, endings or oxygen contents can give very different values."], "caution": "Some of these results are doubtful; see the notes after them.", "substrate": {"formula": "SiO2", "space_group": "I-42d", "lattice_lengths_A": [4.886, 4.886, 7.298], "face": "(110)", "cells_in_the_ending": 1, "outer_planes_before_relaxing": "O, Si at 0.5 Å, O at 1.0 Å, O at 1.7 Å", "on_the_relaxed_bare_face": "each element's outermost atom lies at a depth of 0.0 Å for O and 1.2 Å for Si", "hse06_gap_eV": 7.83, "r2scan_rvv10_gap_without_spin_orbit_coupling_eV": 6.53, "spin_orbit_coupling_included": false, "bare_ionisation_energy_eV": 9.66, "bare_electron_affinity_eV": 1.83}, "film": {"formula": "BeS", "space_group": "F-43m", "lattice_lengths_A": [4.865, 4.865, 4.865], "face": "(110)", "cells_in_the_ending": 1, "outer_planes_before_relaxing": "BeS, BeS at 1.7 Å", "on_the_relaxed_bare_face": "each element's outermost atom lies at a depth of 0.0 Å for S and 0.5 Å for Be", "note": "The lattice lengths are the unstrained crystal's, and the bare levels the strained film's.", "hse06_gap_eV": 4.08, "r2scan_rvv10_gap_without_spin_orbit_coupling_eV": 3.53, "spin_orbit_coupling_included": false, "bare_ionisation_energy_eV": 7.18, "bare_electron_affinity_eV": 3.11}, "fit": "6 cells of BeS(110) on 4 of SiO₂(110), with [1-10] along [1-10], in 100.8 Å² and 264 atoms; the film is strained by +0.4% and +0.0% in the plane and +0.1% along its normal", "values": {"valence_offset_eV": 2.46, "conduction_offset_eV": -1.29, "work_of_separation_J_per_m2": 0.62, "shortest_distance_across_A": 1.47, "interface_dipole_eV": -0.02, "alignment": "straddling (type I), with the lower conduction edge in BeS and the higher valence edge in BeS"}, "standard_errors": {}, "definitions": {"valence_offset_eV": "The film's valence edge less the substrate's.", "conduction_offset_eV": "The film's conduction edge less the substrate's.", "work_of_separation_J_per_m2": "The energy to part the interface into two relaxed slabs, with the film still strained.", "shortest_distance_across_A": "The shortest distance between an atom of the substrate and one of the film.", "interface_dipole_eV": "How far joining raises the film's levels against the substrate's, from where a common vacuum level puts them."}, "search": ["the learned potential PET-MAD, with D3's dispersion, relaxed 32 placings, and has a work of separation of 1.58 J/m² for this one, against its own bare slabs", "SiO₂ ends, before relaxing and in one cell of its face, in O, Si at 0.5 Å, O at 1.0 Å, O at 1.7 Å", "BeS ends, before relaxing and in one cell of its face, in BeS, BeS at 1.7 Å"], "other_endings": [], "bonding": "shortest distance across 1.47 Å (Be–O, the film's atom first); contacts within 1.17 times their covalent radii and 0.7 Å of both atoms' shortest: Be–O 3.0 per nm² at 1.47–1.52 Å, S–Si 3.0 per nm² at 2.16–2.26 Å", "structure": {"cell_A": [[4.75, 5.017, 0.0], [-10.599, 10.035, 0.0], [0.0, 0.0, 50.4]], "symbols": "O Si O O Si O O Si O O Si O O Si O O Si O O Si O O Si O O Si O O Si O O Si O O Si O O Si O O Si O O Si O O Si O O Si O O Si O O Si O O Si O O Si O O Si O O Si O O Si O O Si O O Si O O Si O O Si O O Si O O Si O O Si O O Si O O Si O O Si O O Si O O Si O O Si O O Si O O Si O O Si O O Si O O Si O O Si O O Si O Be S Be S Be S Be S Be S Be S Be S Be S Be S Be S Be S Be S Be S Be S Be S Be S Be S Be S Be S Be S Be S Be S Be S Be S Be S Be S Be S Be S Be S Be S Be S Be S Be S Be S Be S Be S Be S Be S Be S Be S Be S Be S Be S Be S Be S Be S Be S Be S Be S Be S Be S Be S Be S Be S Be S Be S Be S Be S Be S Be S Be S Be S Be S Be S Be S Be S", "substrate_atoms": 132, "positions_from_the_learned_potential_A": [[-4.57, 7.1, 6.66], [-3.39, 7.49, 7.52], [-2.8, 8.96, 7.8], [-2.57, 6.5, 8.49], [-2.77, 4.99, 9.01], [-4.55, 9.76, 9.54], [-2.04, 9.75, 10.24], [-5.29, 5.02, 10.76], [-5.11, 6.55, 11.25], [-5.25, 9.05, 12.0], [-5.44, 7.53, 12.49], [-1.92, 7.26, 12.98], [-4.44, 7.26, 13.73], [-2.92, 7.53, 14.22], [-2.74, 9.05, 14.71], [-2.6, 6.54, 15.46], [-2.79, 5.02, 15.95], [-4.57, 9.76, 16.44], [-2.06, 9.76, 17.18], [-5.3, 5.02, 17.67], [-5.11, 6.54, 18.17], [-5.25, 9.05, 18.91], [-5.44, 7.53, 19.4], [-1.92, 7.36, 19.97], [-4.43, 7.24, 20.65], [-2.94, 7.52, 21.22], [-2.94, 9.02, 21.85], [-2.47, 6.51, 22.4], [-2.7, 5.06, 23.08], [-4.53, 10.12, 23.73], [-1.98, 9.86, 24.16], [-5.37, 5.49, 24.75], [-5.57, 6.99, 25.21], [-4.85, 12.11, 6.66], [-3.67, 12.51, 7.52], [-7.83, 8.96, 7.8], [-2.84, 11.52, 8.49], [-3.05, 10.01, 9.01], [-9.57, 9.76, 9.54], [-7.06, 9.75, 10.24], [-5.56, 10.03, 10.76], [-5.39, 11.56, 11.25], [-5.52, 14.07, 12.0], [-5.71, 12.54, 12.49], [-6.95, 7.26, 12.98], [-4.71, 12.27, 13.73], [-7.95, 7.53, 14.22], [-7.76, 9.05, 14.71], [-2.87, 11.56, 15.46], [-3.06, 10.03, 15.95], [-9.6, 9.76, 16.44], [-7.09, 9.76, 17.18], [-5.57, 10.03, 17.67], [-5.39, 11.56, 18.17], [-5.52, 14.07, 18.91], [-5.71, 12.54, 19.4], [-6.95, 7.15, 19.83], [-4.69, 12.31, 20.64], [-7.9, 7.51, 21.07], [-7.51, 9.04, 21.44], [-2.85, 11.59, 22.35], [-3.08, 10.13, 23.01], [-9.53, 9.32, 22.92], [-7.11, 9.92, 23.95], [-5.83, 10.74, 24.45], [-5.88, 12.34, 24.33], [0.73, 2.08, 6.66], [1.91, 2.48, 7.52], [2.5, 3.94, 7.8], [-7.87, 11.52, 8.49], [-8.07, 10.01, 9.01], [0.75, 4.74, 9.54], [3.26, 4.74, 10.24], [-10.59, 10.03, 10.76], [0.19, 1.53, 11.25], [0.05, 4.03, 12.0], [-0.14, 2.51, 12.49], [-7.22, 12.27, 12.98], [0.86, 2.24, 13.73], [2.38, 2.51, 14.22], [2.56, 4.03, 14.71], [-7.9, 11.56, 15.46], [-8.09, 10.03, 15.95], [0.73, 4.75, 16.44], [3.24, 4.75, 17.18], [-10.6, 10.03, 17.67], [0.19, 1.53, 18.17], [0.05, 4.03, 18.91], [-0.14, 2.51, 19.4], [-7.22, 12.21, 19.85], [0.84, 2.17, 20.61], [-8.25, 12.51, 21.04], [2.52, 4.02, 21.45], [-8.01, 11.52, 22.28], [-8.07, 9.96, 22.65], [0.83, 4.65, 23.37], [3.37, 4.45, 23.88], [-5.73, 13.97, 24.18], [-9.89, 9.74, 25.42], [0.45, 7.1, 6.66], [1.63, 7.49, 7.52], [-2.53, 3.94, 7.8], [2.46, 6.5, 8.49], [2.25, 4.99, 9.01], [-4.27, 4.74, 9.54], [-1.76, 4.74, 10.24], [-0.26, 5.02, 10.76], [-0.09, 6.55, 11.25], [-0.22, 9.05, 12.0], [-0.41, 7.53, 12.49], [-1.65, 2.24, 12.98], [0.59, 7.26, 13.73], [-2.65, 2.51, 14.22], [-2.46, 4.03, 14.71], [2.43, 6.54, 15.46], [2.24, 5.02, 15.95], [-4.3, 4.75, 16.44], [-1.79, 4.75, 17.18], [-0.27, 5.02, 17.67], [-0.09, 6.54, 18.17], [-0.22, 9.05, 18.91], [-0.41, 7.53, 19.4], [-1.65, 2.35, 19.96], [0.6, 7.24, 20.64], [2.08, 7.52, 21.21], [-2.61, 3.97, 21.9], [2.47, 6.46, 22.36], [2.3, 4.92, 22.77], [-4.16, 5.11, 23.76], [-1.6, 4.68, 24.25], [-0.05, 5.0, 24.67], [0.11, 6.47, 25.21], [-4.25, 10.81, 43.25], [-0.2, 9.36, 43.74], [-1.04, 10.16, 41.99], [-3.11, 9.74, 41.93], [-4.0, 10.58, 40.2], [-0.17, 9.32, 40.23], [-1.04, 10.16, 38.51], [-3.11, 9.74, 38.51], [-4.0, 10.57, 36.79], [-0.16, 9.32, 36.79], [-1.04, 10.16, 35.07], [-3.11, 9.74, 35.07], [-4.0, 10.57, 33.35], [-0.16, 9.32, 33.35], [-1.04, 10.16, 31.63], [-3.11, 9.74, 31.63], [-4.0, 10.59, 29.95], [-0.13, 9.31, 29.95], [-1.0, 10.18, 28.28], [-3.02, 9.67, 28.32], [-3.99, 10.75, 26.98], [-0.12, 9.32, 26.54], [-0.71, 7.46, 43.25], [3.33, 6.01, 43.74], [2.49, 6.81, 41.99], [0.42, 6.39, 41.93], [-0.47, 7.23, 40.2], [3.37, 5.98, 40.23], [2.49, 6.81, 38.51], [0.42, 6.39, 38.51], [-0.46, 7.23, 36.79], [3.37, 5.97, 36.79], [2.49, 6.81, 35.07], [0.42, 6.39, 35.07], [-0.46, 7.23, 33.35], [3.37, 5.97, 33.35], [2.49, 6.81, 31.63], [0.42, 6.39, 31.63], [-0.48, 7.22, 29.95], [3.38, 5.97, 29.92], [2.43, 6.83, 28.24], [0.37, 6.43, 28.25], [-0.51, 7.13, 26.42], [3.13, 6.15, 26.47], [2.82, 4.12, 43.25], [-3.74, 12.7, 43.74], [-4.58, 13.5, 41.99], [-6.64, 13.08, 41.93], [3.06, 3.89, 40.2], [-3.7, 12.67, 40.23], [-4.58, 13.5, 38.51], [-6.65, 13.08, 38.51], [3.07, 3.88, 36.79], [-3.69, 12.66, 36.79], [-4.58, 13.5, 35.07], [-6.65, 13.08, 35.07], [3.07, 3.88, 33.35], [-3.69, 12.66, 33.35], [-4.58, 13.5, 31.63], [-6.65, 13.08, 31.63], [3.07, 3.87, 29.88], [-3.72, 12.67, 29.9], [-4.52, 13.46, 28.09], [-6.72, 13.12, 28.04], [2.63, 4.25, 26.75], [-3.55, 12.57, 26.48], [-6.62, 8.3, 43.25], [-2.58, 6.85, 43.74], [-3.42, 7.65, 41.99], [-5.49, 7.23, 41.93], [-6.38, 8.07, 40.2], [-2.54, 6.81, 40.23], [-3.42, 7.65, 38.51], [-5.49, 7.23, 38.51], [-6.37, 8.07, 36.79], [-2.54, 6.81, 36.79], [-3.42, 7.65, 35.07], [-5.49, 7.23, 35.07], [-6.37, 8.07, 33.35], [-2.54, 6.81, 33.35], [-3.42, 7.65, 31.63], [-5.49, 7.23, 31.63], [-6.39, 8.07, 29.91], [-2.52, 6.8, 29.96], [-3.38, 7.59, 28.22], [-5.44, 7.21, 28.27], [-6.22, 7.73, 26.36], [-2.59, 6.91, 26.47], [-3.09, 4.96, 43.25], [0.96, 3.5, 43.74], [0.11, 4.3, 41.99], [-1.95, 3.88, 41.93], [-2.84, 4.72, 40.2], [0.99, 3.47, 40.23], [0.11, 4.3, 38.51], [-1.96, 3.88, 38.51], [-2.84, 4.72, 36.79], [1.0, 3.47, 36.79], [0.11, 4.3, 35.07], [-1.96, 3.88, 35.07], [-2.84, 4.72, 33.35], [1.0, 3.47, 33.35], [0.11, 4.3, 31.63], [-1.96, 3.88, 31.63], [-2.83, 4.74, 29.96], [0.99, 3.46, 29.86], [0.06, 4.36, 28.15], [-1.98, 3.91, 28.25], [-2.98, 5.02, 26.89], [0.74, 3.61, 26.25], [0.44, 1.61, 43.25], [-6.11, 10.19, 43.74], [-6.95, 10.99, 41.99], [-9.02, 10.57, 41.93], [0.69, 1.38, 40.2], [-6.07, 10.16, 40.23], [-6.95, 10.99, 38.51], [-9.02, 10.57, 38.51], [0.69, 1.38, 36.79], [-6.07, 10.16, 36.79], [-6.95, 10.99, 35.07], [-9.02, 10.57, 35.07], [0.69, 1.38, 33.35], [-6.07, 10.16, 33.35], [-6.95, 10.99, 31.63], [-9.02, 10.57, 31.63], [0.69, 1.37, 29.89], [-6.09, 10.18, 29.86], [-7.0, 11.02, 28.11], [-9.04, 10.55, 28.15], [0.33, 0.67, 26.46], [-5.84, 10.04, 26.5]], "relaxed_positions_A": [[-4.57, 7.1, 6.66], [-3.39, 7.49, 7.52], [-2.8, 8.96, 7.8], [-2.57, 6.5, 8.49], [-2.77, 4.99, 9.01], [-4.55, 9.76, 9.54], [-2.04, 9.75, 10.24], [-5.29, 5.02, 10.76], [-5.11, 6.55, 11.25], [-5.25, 9.05, 12.0], [-5.44, 7.53, 12.49], [-1.92, 7.26, 12.98], [-4.44, 7.26, 13.73], [-2.92, 7.53, 14.22], [-2.74, 9.05, 14.71], [-2.6, 6.54, 15.46], [-2.79, 5.02, 15.95], [-4.57, 9.76, 16.44], [-2.06, 9.76, 17.18], [-5.3, 5.02, 17.67], [-5.11, 6.54, 18.17], [-5.25, 9.05, 18.91], [-5.44, 7.53, 19.4], [-1.92, 7.37, 19.96], [-4.44, 7.24, 20.65], [-2.94, 7.53, 21.22], [-2.95, 9.02, 21.85], [-2.47, 6.51, 22.39], [-2.7, 5.06, 23.07], [-4.53, 10.13, 23.71], [-1.98, 9.87, 24.16], [-5.37, 5.49, 24.75], [-5.55, 6.99, 25.2], [-4.85, 12.11, 6.66], [-3.67, 12.51, 7.52], [-7.83, 8.96, 7.8], [-2.84, 11.52, 8.49], [-3.05, 10.01, 9.01], [-9.57, 9.76, 9.54], [-7.06, 9.75, 10.24], [-5.56, 10.03, 10.76], [-5.39, 11.56, 11.25], [-5.52, 14.07, 12.0], [-5.71, 12.54, 12.49], [-6.95, 7.26, 12.98], [-4.71, 12.27, 13.73], [-7.95, 7.53, 14.22], [-7.76, 9.05, 14.71], [-2.87, 11.56, 15.46], [-3.06, 10.03, 15.95], [-9.6, 9.76, 16.44], [-7.09, 9.76, 17.18], [-5.57, 10.03, 17.67], [-5.39, 11.56, 18.17], [-5.52, 14.07, 18.91], [-5.71, 12.54, 19.4], [-6.95, 7.15, 19.82], [-4.69, 12.31, 20.64], [-7.9, 7.51, 21.07], [-7.51, 9.05, 21.43], [-2.84, 11.59, 22.34], [-3.08, 10.14, 23.0], [-9.53, 9.32, 22.91], [-7.11, 9.91, 23.94], [-5.82, 10.75, 24.45], [-5.89, 12.35, 24.33], [0.73, 2.08, 6.66], [1.91, 2.48, 7.52], [2.5, 3.94, 7.8], [-7.87, 11.52, 8.49], [-8.07, 10.01, 9.01], [0.75, 4.74, 9.54], [3.26, 4.74, 10.24], [-10.59, 10.03, 10.76], [0.19, 1.53, 11.25], [0.05, 4.03, 12.0], [-0.14, 2.51, 12.49], [-7.22, 12.27, 12.98], [0.86, 2.24, 13.73], [2.38, 2.51, 14.22], [2.56, 4.03, 14.71], [-7.9, 11.56, 15.46], [-8.09, 10.03, 15.95], [0.73, 4.75, 16.44], [3.24, 4.75, 17.18], [-10.6, 10.03, 17.67], [0.19, 1.53, 18.17], [0.05, 4.03, 18.91], [-0.14, 2.51, 19.4], [-7.22, 12.21, 19.85], [0.84, 2.17, 20.61], [-8.25, 12.51, 21.04], [2.53, 4.02, 21.44], [-8.01, 11.52, 22.28], [-8.07, 9.96, 22.65], [0.82, 4.64, 23.34], [3.36, 4.45, 23.87], [-5.73, 13.97, 24.17], [-9.9, 9.76, 25.41], [0.45, 7.1, 6.66], [1.63, 7.49, 7.52], [-2.53, 3.94, 7.8], [2.46, 6.5, 8.49], [2.25, 4.99, 9.01], [-4.27, 4.74, 9.54], [-1.76, 4.74, 10.24], [-0.26, 5.02, 10.76], [-0.09, 6.55, 11.25], [-0.22, 9.05, 12.0], [-0.41, 7.53, 12.49], [-1.65, 2.24, 12.98], [0.59, 7.26, 13.73], [-2.65, 2.51, 14.22], [-2.46, 4.03, 14.71], [2.43, 6.54, 15.46], [2.24, 5.02, 15.95], [-4.3, 4.75, 16.44], [-1.79, 4.75, 17.18], [-0.27, 5.02, 17.67], [-0.09, 6.54, 18.17], [-0.22, 9.05, 18.91], [-0.41, 7.53, 19.4], [-1.65, 2.35, 19.95], [0.6, 7.24, 20.63], [2.08, 7.52, 21.2], [-2.61, 3.97, 21.88], [2.47, 6.46, 22.36], [2.3, 4.92, 22.76], [-4.17, 5.1, 23.74], [-1.61, 4.68, 24.24], [-0.05, 4.99, 24.66], [0.12, 6.46, 25.2], [-4.25, 10.81, 43.26], [-0.2, 9.36, 43.75], [-1.05, 10.16, 42.0], [-3.11, 9.74, 41.94], [-4.0, 10.58, 40.22], [-0.17, 9.32, 40.24], [-1.05, 10.16, 38.52], [-3.12, 9.74, 38.52], [-4.0, 10.58, 36.8], [-0.16, 9.32, 36.8], [-1.05, 10.16, 35.08], [-3.12, 9.74, 35.08], [-4.0, 10.58, 33.36], [-0.16, 9.32, 33.36], [-1.05, 10.16, 31.64], [-3.12, 9.74, 31.64], [-4.01, 10.59, 29.96], [-0.13, 9.31, 29.96], [-1.0, 10.18, 28.28], [-3.02, 9.68, 28.32], [-3.97, 10.75, 26.95], [-0.12, 9.31, 26.52], [-0.72, 7.47, 43.26], [3.33, 6.01, 43.75], [2.49, 6.81, 42.0], [0.42, 6.39, 41.94], [-0.47, 7.23, 40.22], [3.37, 5.98, 40.24], [2.49, 6.81, 38.52], [0.42, 6.39, 38.52], [-0.47, 7.23, 36.8], [3.37, 5.98, 36.8], [2.49, 6.81, 35.08], [0.42, 6.39, 35.08], [-0.47, 7.23, 33.36], [3.37, 5.98, 33.36], [2.49, 6.81, 31.64], [0.42, 6.39, 31.64], [-0.48, 7.22, 29.95], [3.37, 5.97, 29.92], [2.43, 6.83, 28.23], [0.37, 6.42, 28.25], [-0.51, 7.11, 26.41], [3.12, 6.14, 26.46], [2.82, 4.12, 43.26], [-3.74, 12.7, 43.75], [-4.58, 13.5, 42.0], [-6.65, 13.08, 41.94], [3.06, 3.89, 40.22], [-3.7, 12.67, 40.24], [-4.58, 13.5, 38.52], [-6.65, 13.08, 38.52], [3.07, 3.89, 36.8], [-3.7, 12.67, 36.8], [-4.58, 13.5, 35.08], [-6.65, 13.08, 35.08], [3.07, 3.89, 33.36], [-3.7, 12.67, 33.36], [-4.58, 13.5, 31.64], [-6.65, 13.08, 31.64], [3.07, 3.88, 29.88], [-3.72, 12.67, 29.9], [-4.51, 13.47, 28.08], [-6.72, 13.12, 28.04], [2.64, 4.24, 26.72], [-3.54, 12.58, 26.45], [-6.62, 8.3, 43.26], [-2.58, 6.85, 43.75], [-3.42, 7.65, 42.0], [-5.49, 7.23, 41.94], [-6.38, 8.07, 40.22], [-2.54, 6.82, 40.24], [-3.42, 7.65, 38.52], [-5.49, 7.23, 38.52], [-6.38, 8.07, 36.8], [-2.54, 6.81, 36.8], [-3.42, 7.65, 35.08], [-5.49, 7.23, 35.08], [-6.38, 8.07, 33.36], [-2.54, 6.81, 33.36], [-3.42, 7.65, 31.64], [-5.49, 7.23, 31.64], [-6.39, 8.07, 29.91], [-2.53, 6.81, 29.96], [-3.37, 7.6, 28.21], [-5.43, 7.21, 28.26], [-6.21, 7.71, 26.35], [-2.59, 6.9, 26.45], [-3.09, 4.96, 43.26], [0.95, 3.51, 43.75], [0.11, 4.3, 42.0], [-1.96, 3.88, 41.94], [-2.85, 4.72, 40.22], [0.99, 3.47, 40.24], [0.11, 4.3, 38.52], [-1.96, 3.89, 38.52], [-2.84, 4.72, 36.8], [1.0, 3.47, 36.8], [0.11, 4.3, 35.08], [-1.96, 3.89, 35.08], [-2.84, 4.72, 33.36], [1.0, 3.47, 33.36], [0.11, 4.3, 31.64], [-1.96, 3.89, 31.64], [-2.84, 4.74, 29.97], [0.99, 3.46, 29.86], [0.06, 4.36, 28.15], [-1.98, 3.91, 28.25], [-2.97, 5.01, 26.86], [0.75, 3.58, 26.23], [0.44, 1.61, 43.26], [-6.11, 10.2, 43.75], [-6.95, 10.99, 42.0], [-9.02, 10.57, 41.94], [0.69, 1.38, 40.22], [-6.08, 10.16, 40.24], [-6.95, 10.99, 38.52], [-9.03, 10.58, 38.52], [0.69, 1.38, 36.8], [-6.07, 10.16, 36.8], [-6.95, 10.99, 35.08], [-9.03, 10.58, 35.08], [0.69, 1.38, 33.36], [-6.07, 10.16, 33.36], [-6.95, 10.99, 31.64], [-9.03, 10.58, 31.64], [0.69, 1.36, 29.89], [-6.09, 10.18, 29.86], [-7.0, 11.03, 28.11], [-9.04, 10.56, 28.14], [0.33, 0.7, 26.45], [-5.83, 10.04, 26.49]], "largest_force_eV_per_A": 0.023}, "notes_on_the_results": {"warnings": ["The joined cell has rearranged, moving an atom of O in SiO₂ by 1.9 Å, and another search could end elsewhere.", "Alone, the slab of SiO₂ has rearranged, moving an atom of O by 2.7 Å. Its bare levels are that slab's, and the work is measured against it.", "The method joins the film to the table's slab again only where under 0.5 J/m² of work is left, so this joined cell is the search's own, and may not be the lowest. A lower one would have a higher work, and could have another line-up and dipole.", "The comparison with measurements had each search's own bare slabs and joined cell, so it doesn't test a work that is found this way."]}, "run_times": ["structure search with the learned potential PET-MAD and D3 (264 atoms): 745 s on 16 vCPUs (AMD EPYC).", "r²SCAN+rVV10 potentials and edges of a bulk crystal in our DFT code, 2 runs (2 to 6 atoms): 4 to 6 s each on 16 vCPUs (AMD EPYC).", "HSE06 band edges of a bulk crystal in our DFT code, 2 runs (2 to 6 atoms): 6 to 8 s each on 16 vCPUs (AMD EPYC).", "r²SCAN+rVV10 relaxation of a slab in our DFT code, 3 runs (132 to 264 atoms): 70 to 430 s each on 16 vCPUs (AMD EPYC).", "r²SCAN+rVV10 single point of a slab in our DFT code, 3 runs (132 to 264 atoms): 77 to 202 s each on 16 vCPUs (AMD EPYC).", "r²SCAN+rVV10 single point of the table's slab in our DFT code (132 atoms): 68 s on 16 vCPUs (Intel Xeon).", "HSE06 band edges of SiO₂, at listed points and over the zone, in our DFT code (6 atoms): 9 s on 16 vCPUs (AMD EPYC).", "HSE06 band edges of BeS, at listed points and over the zone, in our DFT code (2 atoms): 8 s on 16 vCPUs (AMD EPYC)."]}